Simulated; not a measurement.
{"formula": "AuGeP", "space_group": "C2", "property": "Bader charges", "method": {"name": "r²SCAN, with Bader's analysis of the density", "program": "our DFT code", "known_error": "In our tests on over 100 crystals, our DFT code's and VASP's mean charges of an element differed by 0.01 e in the median, and by about 0.3 e at most, in perchlorates, where our DFT code's match a calculation with all the electrons."}, "notes": ["A Bader charge is not an oxidation state: in a salt it's usually smaller, and in an alloy it also counts how the atoms share the space.", "Our own script averages the atoms' charges, and gives any maximum of the density on a bond between two like atoms of a non-metal or metalloid to those atoms.", "The values leave out spin–orbit coupling."], "caution": "The crystal's structure or ground state is in some doubt; see the notes after the results.", "values": {"mean_charges_e": {"Au": -0.3, "Ge": 0.45, "P": -0.15}, "mean_basin_volumes_Å3": {"Au": 23.7, "Ge": 17.8, "P": 18.5}}, "structure": {"cell": {"a": 7.347, "b": 6.091, "c": 6.162, "beta": 119.51}, "sites": [["Au", "4c", 0.2456, 0, 0.2577], ["Ge", "4c", 0.1901, 0.381, 0.0845], ["P", "4c", 0.1723, 0.1295, 0.579]], "relaxed_in": "r²SCAN", "starting_structure": "a guess, made by putting other elements into another crystal's structure, and relaxing or resizing it with learned potentials"}, "ground_state": {"method": "r²SCAN", "program": "our DFT code", "energy_above_hull_meV_per_atom": 35, "magnetic_order": "none"}, "notes_on_the_results": {"notes": ["The remaining notes are on the crystal's structure and ground state.", "The crystal lies 35 meV per atom above another structure of this formula, one from our own calculations in space group Cc.", "In r²SCAN, a gap as narrow as this crystal's is often half the real one, or less."]}, "run_times": {"this_property": ["Our DFT code, r²SCAN single point with Bader charges (6 atoms, 324 k-points): 16 s on 4 vCPUs (AMD EPYC)."]}}